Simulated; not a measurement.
{"series": "Adsorption of the compounds M(NMe2)4 on chlorinated monoclinic HfO₂(-111), with 2.3 terminal Cl and 6.9 bridging Cl per nm²", "what_changes": "the central atom M", "about": "These values are gathered from the members' own records, and the series may have further members that aren't given here. A pair of members is compared in the methods that have both. The methods disagree on it if two put it in opposite orders, each by more than any stated margin, and it's otherwise too close to tell if one is within that margin. Signs are counted likewise. A percentage is null where the mean size is within the margin. Agreement between methods doesn't show that they're right.", "quantities": [{"quantity": "adsorption energy, in eV", "methods_and_checks": ["Plane-wave PAW DFT, with one adsorbate in a periodic slab's cell. A learned potential proposed the poses, r²SCAN+rVV10 relaxed the best, and the other functionals took its lowest structure, which they relaxed again on metals and left as it was elsewhere, so another form may be lower in them. Each value is for the lowest structure found in which the adsorbate stays whole, counted from the clean slab and the free adsorbate, and is negative for binding. A member that reacted in every start, or in effect in its lowest structure, is missing. Reactions weren't searched for and no barrier was calculated, so a member with no remark on a lower product may be only metastable too. Members can also differ in their cell, as each one's coverage shows, and unlike surfaces in their slab's thickness and in how fully they're ended."], "members": [{"member": "Zr(NMe2)4", "note": "0.8 per nm²; no bond to the surface; its class is unchecked against measurements", "r²SCAN+rVV10": -0.76, "rev-vdW-DF2": -0.67, "RPBE-D3": -0.77, "HSE06-D3": -0.95, "ωB97M-V": -0.86}, {"member": "Sn(NMe2)4", "note": "0.8 per nm²; no bond to the surface; its class is unchecked against measurements", "r²SCAN+rVV10": -0.69, "rev-vdW-DF2": -0.61, "RPBE-D3": -0.68, "HSE06-D3": -0.87, "ωB97M-V": -0.79}, {"member": "Hf(NMe2)4", "note": "0.8 per nm²; no bond to the surface; its class is unchecked against measurements", "r²SCAN+rVV10": -0.72, "rev-vdW-DF2": -0.62, "RPBE-D3": -0.72, "HSE06-D3": -0.9, "ωB97M-V": -0.83}], "agreement": {"margin": 0.05, "all methods": {"on_each_member's_sign": {"agree": 3, "disagree": 0}, "on_each_pair's_order": {"agree": 1, "disagree": 0, "too_close_to_tell": 2}}, "rev-vdW-DF2 against r²SCAN+rVV10": {"on_each_member's_sign": {"agree": 3, "disagree": 0}, "on_each_pair's_order": {"agree": 1, "disagree": 0, "too_close_to_tell": 2}, "mean_difference": 0.09, "mean_absolute_difference_as_percent_of_the_mean_size": 12.4, "mean_absolute_difference_in_changes_between_members_as_percent_of_their_mean_size": null}, "RPBE-D3 against r²SCAN+rVV10": {"on_each_member's_sign": {"agree": 3, "disagree": 0}, "on_each_pair's_order": {"agree": 1, "disagree": 0, "too_close_to_tell": 2}, "mean_difference": 0.0, "mean_absolute_difference_as_percent_of_the_mean_size": 0.9, "mean_absolute_difference_in_changes_between_members_as_percent_of_their_mean_size": null}, "HSE06-D3 against r²SCAN+rVV10": {"on_each_member's_sign": {"agree": 3, "disagree": 0}, "on_each_pair's_order": {"agree": 1, "disagree": 0, "too_close_to_tell": 2}, "mean_difference": -0.183, "mean_absolute_difference_as_percent_of_the_mean_size": 25.3, "mean_absolute_difference_in_changes_between_members_as_percent_of_their_mean_size": null}, "ωB97M-V against r²SCAN+rVV10": {"on_each_member's_sign": {"agree": 3, "disagree": 0}, "on_each_pair's_order": {"agree": 1, "disagree": 0, "too_close_to_tell": 2}, "mean_difference": -0.103, "mean_absolute_difference_as_percent_of_the_mean_size": 14.3, "mean_absolute_difference_in_changes_between_members_as_percent_of_their_mean_size": null}}}]}